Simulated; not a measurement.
{"material": "Pn-3m SiC₂N₄(110) on P-3m1 La₂O₂S(01-11)", "family": "junctions of semiconductors and insulators", "design": {"substrate": "La2O2S", "film": "SiC2N4", "fit": 1}, "method": "One abrupt interface between two stoichiometric slabs in vacuum, at 0 K, with the film strained to the substrate. Indices are on the axes of each space group's standard setting. Each crystal was relaxed beforehand in r²SCAN+rVV10 in VASP. The learned potential PET-MAD ranked its faces and endings, and with D3 chose the arrangement, and but for magnetic metals and some other magnets set the film's thinning and inner displacements and each slab's far face, which DFT holds as they are. r²SCAN+rVV10 in our DFT code (PAW, 480 eV, dipole correction) relaxed up to 6 Å on each side of the interface, and the same atoms of each slab alone, for up to three pairs of endings. The values are those of the pair with the highest work of separation less the cost of its two cuts, which is the potential's less what the bare slabs gain in DFT. That pair's bare film is then compared, by its shape, with a table, made once beforehand, of the substrates that this library's calculations relaxed for the same cut of its face. Here the most like of them lies clearly above the lowest in a cell that tiles this one, of those with no more paired anions. So the film is also started from that lowest slab, strained to fit, and relaxed and run in the same way as the search's. It ends 0.51 J/m² lower, so the work of separation, the film's bare levels and the dipole are that film's. The field that carries the film's band edges to the interface in the joined cell is still fitted with the search's own film. Band edges are those of the unstrained bulk crystals in HSE06, plus any spin–orbit shift, lined up by the atoms' potentials in each slab's middle, and followed to the interface along any field there. The spin–orbit shifts of La₂O₂S are from r²SCAN in VASP.", "check_against_measurements": {"summary": "The valence offsets were compared with published measurements on 103 pairs, whatever face was measured, and the conduction offsets on 40, many of them derived from measured gaps. They were 0.91 and 0.93 eV off (root mean square). Half of the valence offsets were within 0.38 eV, but 19 missed by over 1 eV, and the worst by 3.9 eV. Sorted afterwards, those with a face that is said to be made neutral by a partly filled plane, or with a warning of a field, did no better than predicting no change, and those with a gap of over 6 eV were about 1.2 eV off. The work and the dipole are unchecked. About a fifth of the library was added after this comparison: most of its magnets, ordered alloys and semimetals, every crystal of over 24 atoms, and those with Pr, Nd or a noble gas.", "properties": {"valence offset": {"bar": "missed, with a mean error in a change of 0.92 eV, against a bar of 0.35 and 1.76 for predicting no change", "least_change_taken_as_resolved": "0.95 eV"}, "conduction offset": {"bar": "missed, with a mean error in a change of 0.70 eV, against a bar of 0.35 and 1.42 for predicting no change", "least_change_taken_as_resolved": "0.95 eV"}}}, "warnings": ["Nothing tests how far the two crystals would react in time, or whether this interface could be grown. Other faces, endings or oxygen contents can give very different values."], "caution": "Some of these results are doubtful; see the notes after them.", "substrate": {"formula": "La2O2S", "space_group": "P-3m1", "lattice_lengths_A": [4.042, 4.042, 6.931], "face": "(01-11)", "cells_in_the_ending": 1, "outer_planes_before_relaxing": "O, LaS at 0.8 Å, La at 1.1 Å, O at 1.8 Å", "on_the_relaxed_bare_face": "each element's outermost atom lies at a depth of 0.0 Å for O, 0.5 Å for La and 0.6 Å for S", "hse06_gap_eV": 4.08, "r2scan_rvv10_gap_without_spin_orbit_coupling_eV": 3.34, "spin_orbit_coupling_included": true, "bare_ionisation_energy_eV": 5.66, "bare_electron_affinity_eV": 1.58}, "film": {"formula": "SiC2N4", "space_group": "Pn-3m", "lattice_lengths_A": [6.639, 6.639, 6.639], "face": "(110)", "cells_in_the_ending": 1, "outer_planes_before_relaxing": "N, C at 1.0 Å, N at 2.0 Å (the cut goes through a plane of N₂, and leaves it partly filled, with N)", "on_the_relaxed_bare_face": "each element's outermost atom lies at a depth of 0.0 Å for N, 0.0 Å for C and 1.1 Å for Si", "note": "The lattice lengths are the unstrained crystal's, and the bare levels the strained film's.", "hse06_gap_eV": 5.56, "r2scan_rvv10_gap_without_spin_orbit_coupling_eV": 4.79, "spin_orbit_coupling_included": false, "bare_ionisation_energy_eV": 7.28, "bare_electron_affinity_eV": 1.72}, "fit": "2 cells of SiC₂N₄(110) on 4 of La₂O₂S(01-11), with [1-10] along [10-1-1], in 125.6 Å² and 232 atoms; the film is strained by +4.9% and −4.0% in the plane and −0.7% along its normal", "values": {"valence_offset_eV": null, "conduction_offset_eV": null, "work_of_separation_J_per_m2": null, "shortest_distance_across_A": 1.6, "interface_dipole_eV": null, "alignment": null}, "standard_errors": {}, "definitions": {"valence_offset_eV": "The film's valence edge less the substrate's.", "conduction_offset_eV": "The film's conduction edge less the substrate's.", "work_of_separation_J_per_m2": "The energy to part the interface into two relaxed slabs, with the film still strained.", "shortest_distance_across_A": "The shortest distance between an atom of the substrate and one of the film.", "interface_dipole_eV": "How far joining raises the film's levels against the substrate's, from where a common vacuum level puts them."}, "search": ["La₂O₂S ends, before relaxing and in one cell of its face, in O, LaS at 0.8 Å, La at 1.1 Å, O at 1.8 Å", "SiC₂N₄ ends, before relaxing and in one cell of its face, in N, C at 1.0 Å, N at 2.0 Å (the cut goes through a plane of N₂, and leaves it partly filled, with N)"], "other_endings": [], "bonding": "shortest distance across 1.60 Å (Si–O, the film's atom first); contacts within 1.17 times their covalent radii and 0.7 Å of both atoms' shortest: Si–O 0.8 per nm² at 1.60 Å, N–La 4.0 per nm² at 2.62–3.23 Å, C–La 0.8 per nm² at 3.24 Å", "structure": {"cell_A": [[6.064, 7.765, 0.0], [-10.106, 7.765, 0.0], [0.0, 0.0, 50.4]], "symbols": "O La S La O O La S La O O La S La O O La S La O O La S La O O La S La O O La S La O O La S La O O La S La O O La S La O O La S La O O La S La O O La S La O O La S La O O La S La O O La S La O O La S La O O La S La O O La S La O O La S La O O La S La O O La S La O O La S La O O La S La O N C N Si Si C C N N N N N N C C N N Si Si C C N N N N N N C C N N Si Si C C N N N N N N C C N N Si Si C C N N N N N C N N C N Si Si C C N N N N N N C C N N Si Si C C N N N N N N C C N N Si Si C C N N N N N N C C N N Si Si C C N N N N N C N", "substrate_atoms": 120, "positions_from_the_learned_potential_A": [[-2.02, 11.27, 6.98], [-4.05, 10.19, 7.51], [-2.02, 7.83, 7.56], [-2.02, 13.36, 7.93], [-4.04, 12.32, 8.68], [-4.04, 9.67, 9.85], [-2.02, 8.57, 10.58], [-8.09, 6.31, 10.79], [-4.04, 11.81, 10.98], [-2.02, 10.73, 11.69], [-2.02, 8.09, 12.97], [-8.08, 6.99, 13.73], [-4.04, 12.5, 13.89], [-2.02, 10.24, 14.06], [-4.04, 9.15, 14.82], [-8.08, 6.51, 16.1], [-4.04, 13.18, 16.85], [-2.02, 10.92, 17.02], [-4.04, 8.66, 17.18], [-4.04, 15.34, 17.94], [-4.06, 12.74, 19.18], [-2.04, 11.64, 19.94], [-4.06, 9.38, 20.09], [-4.05, 14.89, 20.34], [-2.04, 13.77, 21.02], [-2.08, 11.14, 22.2], [-4.05, 10.08, 23.04], [-6.14, 7.88, 23.19], [-2.05, 13.27, 23.38], [-4.04, 12.17, 24.01], [-4.05, 3.5, 6.98], [-0.01, 10.19, 7.51], [2.02, 7.83, 7.56], [-4.04, 5.59, 7.93], [-0.0, 12.32, 8.68], [-0.0, 9.67, 9.85], [2.02, 8.57, 10.58], [-4.04, 6.31, 10.79], [-0.0, 11.81, 10.98], [2.02, 10.73, 11.69], [2.02, 8.09, 12.97], [-4.04, 6.99, 13.73], [-6.06, 4.73, 13.89], [2.02, 10.24, 14.06], [0.0, 9.15, 14.82], [-4.04, 6.51, 16.1], [-6.06, 5.42, 16.85], [-4.04, 3.16, 17.02], [-0.0, 8.66, 17.18], [-6.06, 7.57, 17.94], [-6.08, 4.96, 19.18], [-4.05, 3.89, 19.98], [-0.01, 9.38, 20.09], [-6.08, 7.12, 20.33], [-4.07, 6.04, 21.0], [-4.08, 3.35, 22.22], [-0.01, 10.1, 22.98], [-2.01, 7.9, 23.21], [-4.13, 5.59, 23.46], [-0.09, 12.18, 23.89], [-6.07, 11.27, 6.98], [-8.09, 10.19, 7.51], [-6.07, 7.83, 7.56], [4.04, 5.59, 7.93], [2.02, 4.56, 8.68], [-8.09, 9.67, 9.85], [-6.07, 8.57, 10.58], [4.04, 6.31, 10.79], [2.02, 4.05, 10.98], [-6.06, 10.73, 11.69], [-6.06, 8.09, 12.97], [4.04, 6.99, 13.73], [2.02, 4.73, 13.89], [-6.06, 10.24, 14.06], [-8.08, 9.15, 14.82], [4.04, 6.51, 16.1], [2.02, 5.42, 16.85], [-6.06, 10.92, 17.02], [-8.08, 8.66, 17.18], [2.02, 7.57, 17.94], [2.03, 4.99, 19.19], [-6.07, 11.64, 19.96], [-8.09, 9.39, 20.09], [2.02, 7.12, 20.36], [4.04, 6.02, 21.04], [-6.03, 11.14, 22.23], [-8.1, 10.14, 23.06], [0.01, 0.03, 23.25], [4.07, 5.54, 23.4], [2.06, 4.54, 23.81], [-0.0, 3.5, 6.98], [-2.03, 2.42, 7.51], [-0.0, 0.06, 7.56], [-0.0, 5.59, 7.93], [-2.02, 4.56, 8.68], [-2.02, 1.91, 9.85], [-0.0, 0.81, 10.58], [-0.0, 6.31, 10.79], [-2.02, 4.05, 10.98], [0.0, 2.96, 11.69], [-0.0, 0.32, 12.97], [0.0, 6.99, 13.73], [-2.02, 4.73, 13.89], [-0.0, 2.48, 14.06], [4.04, 9.15, 14.82], [-0.0, 6.51, 16.1], [-2.02, 5.42, 16.85], [-0.0, 3.16, 17.02], [4.04, 8.66, 17.18], [-2.02, 7.57, 17.94], [-2.01, 4.97, 19.19], [-0.0, 3.89, 19.96], [-2.02, 1.61, 20.11], [-2.03, 7.11, 20.36], [0.02, 6.04, 21.06], [0.01, 3.39, 22.2], [-1.99, 2.41, 23.09], [2.04, 7.9, 23.39], [-0.03, 5.52, 23.45], [-2.09, 4.59, 23.7], [2.98, 7.14, 43.42], [3.69, 6.74, 42.56], [4.46, 6.34, 41.65], [-4.9, 13.15, 40.6], [-1.08, 4.13, 40.17], [2.89, 10.1, 40.39], [-0.66, 6.56, 40.91], [-2.06, 2.84, 40.17], [1.87, 9.53, 40.55], [-1.37, 5.53, 40.99], [-0.03, 7.55, 40.87], [0.37, 4.05, 39.38], [-5.4, 13.33, 38.98], [0.93, 3.29, 38.59], [4.13, 6.47, 38.4], [1.52, 2.62, 37.82], [3.6, 7.36, 37.8], [-7.72, 9.79, 36.5], [2.72, 7.97, 36.5], [0.02, 6.94, 36.51], [-3.01, 3.05, 36.5], [1.06, 7.55, 36.52], [-1.02, 6.33, 36.5], [2.73, 9.66, 36.5], [-2.69, 4.22, 36.49], [3.56, 7.37, 35.17], [1.53, 2.64, 35.18], [4.06, 6.93, 34.16], [1.05, 3.05, 34.16], [4.55, 6.5, 33.15], [0.57, 3.47, 33.14], [-4.69, 13.67, 31.83], [-0.31, 4.08, 31.84], [-3.01, 3.06, 31.84], [0.02, 6.93, 31.84], [-1.97, 3.67, 31.85], [2.01, 10.21, 31.84], [-0.3, 5.77, 31.84], [0.34, 8.1, 31.83], [0.33, 3.44, 30.41], [4.7, 6.51, 30.37], [1.13, 3.12, 29.58], [4.53, 7.5, 29.72], [1.93, 2.81, 28.72], [4.41, 8.49, 29.0], [-7.56, 9.64, 27.48], [3.45, 9.69, 28.42], [0.93, 8.7, 28.1], [-1.63, 4.49, 28.05], [1.91, 9.45, 27.96], [-0.02, 8.02, 28.21], [-1.85, 3.28, 28.01], [-1.31, 5.63, 28.07], [-8.14, 10.04, 25.96], [0.78, 2.59, 25.66], [-0.26, 2.89, 25.19], [-2.08, 11.03, 43.42], [-1.36, 10.63, 42.56], [-0.59, 10.23, 41.65], [0.16, 9.26, 40.6], [-6.13, 8.01, 40.17], [-2.17, 13.98, 40.39], [-5.71, 10.44, 40.91], [-7.11, 6.72, 40.17], [-3.18, 13.41, 40.55], [-6.42, 9.41, 40.99], [-5.08, 11.43, 40.87], [-4.68, 7.93, 39.38], [-0.35, 9.45, 38.98], [-4.12, 7.17, 38.59], [-0.92, 10.35, 38.4], [-3.54, 6.5, 37.82], [-1.45, 11.24, 37.8], [-2.67, 5.91, 36.5], [-2.34, 11.85, 36.5], [-5.03, 10.82, 36.51], [-8.06, 6.93, 36.5], [-3.99, 11.43, 36.52], [-6.07, 10.21, 36.5], [-2.33, 13.54, 36.5], [-7.75, 8.1, 36.49], [-1.49, 11.25, 35.17], [-3.53, 6.52, 35.18], [-1.0, 10.82, 34.16], [-4.0, 6.93, 34.16], [-0.51, 10.38, 33.15], [-4.48, 7.36, 33.14], [0.36, 9.79, 31.83], [-5.37, 7.97, 31.84], [-8.06, 6.94, 31.84], [-5.03, 10.82, 31.84], [-7.02, 7.55, 31.85], [-3.04, 14.1, 31.84], [-5.36, 9.66, 31.84], [-4.71, 11.98, 31.83], [-4.61, 7.38, 30.41], [-0.33, 10.44, 30.4], [-3.47, 7.52, 30.04], [-0.88, 11.24, 29.72], [-2.32, 7.65, 29.66], [-1.36, 12.11, 28.99], [-1.6, 7.33, 28.16], [-2.84, 12.26, 28.27], [-4.88, 10.43, 27.8], [-8.55, 6.98, 27.72], [-3.81, 10.96, 28.12], [-5.84, 9.8, 27.5], [-3.22, 13.73, 27.61], [-7.89, 7.97, 27.78], [-2.43, 7.92, 26.86], [-3.34, 7.2, 26.31], [-4.17, 6.53, 25.78]], "relaxed_positions_A": [[-2.02, 11.27, 6.98], [-4.05, 10.19, 7.51], [-2.02, 7.83, 7.56], [-2.02, 13.36, 7.93], [-4.04, 12.32, 8.68], [-4.04, 9.67, 9.85], [-2.02, 8.57, 10.58], [-8.09, 6.31, 10.79], [-4.04, 11.81, 10.98], [-2.02, 10.73, 11.69], [-2.02, 8.09, 12.97], [-8.08, 6.99, 13.73], [-4.04, 12.5, 13.89], [-2.02, 10.24, 14.06], [-4.04, 9.15, 14.82], [-8.08, 6.51, 16.1], [-4.04, 13.18, 16.85], [-2.02, 10.92, 17.02], [-4.04, 8.66, 17.18], [-4.04, 15.34, 17.94], [-4.04, 12.7, 19.23], [-2.01, 11.58, 19.96], [-4.02, 9.32, 20.18], [-4.01, 14.84, 20.34], [-1.99, 13.72, 21.05], [-2.08, 11.08, 22.3], [-3.87, 9.85, 23.19], [-6.07, 7.81, 23.2], [-1.85, 13.27, 23.38], [-3.32, 11.76, 24.8], [-4.05, 3.5, 6.98], [-0.01, 10.19, 7.51], [2.02, 7.83, 7.56], [-4.04, 5.59, 7.93], [-0.0, 12.32, 8.68], [-0.0, 9.67, 9.85], [2.02, 8.57, 10.58], [-4.04, 6.31, 10.79], [-0.0, 11.81, 10.98], [2.02, 10.73, 11.69], [2.02, 8.09, 12.97], [-4.04, 6.99, 13.73], [-6.06, 4.73, 13.89], [2.02, 10.24, 14.06], [0.0, 9.15, 14.82], [-4.04, 6.51, 16.1], [-6.06, 5.42, 16.85], [-4.04, 3.16, 17.02], [0.0, 8.66, 17.18], [-6.06, 7.57, 17.94], [-6.06, 4.91, 19.2], [-4.03, 3.82, 19.95], [0.01, 9.34, 20.14], [-6.02, 7.06, 20.31], [-4.02, 5.95, 21.05], [-4.02, 3.24, 22.26], [0.05, 10.01, 23.02], [-1.89, 7.71, 23.1], [-4.0, 5.44, 23.47], [0.03, 12.13, 23.88], [-6.07, 11.27, 6.98], [-8.09, 10.19, 7.51], [-6.07, 7.83, 7.56], [4.04, 5.59, 7.93], [2.02, 4.56, 8.68], [-8.09, 9.67, 9.85], [-6.07, 8.57, 10.58], [4.04, 6.31, 10.79], [2.02, 4.05, 10.98], [-6.06, 10.73, 11.69], [-6.06, 8.09, 12.97], [4.04, 6.99, 13.73], [2.02, 4.73, 13.89], [-6.06, 10.24, 14.06], [-8.08, 9.15, 14.82], [4.04, 6.51, 16.1], [2.02, 5.42, 16.85], [-6.06, 10.92, 17.02], [-8.08, 8.66, 17.18], [2.02, 7.57, 17.94], [2.09, 4.92, 19.22], [-5.99, 11.59, 20.01], [-8.02, 9.35, 20.17], [2.03, 7.06, 20.32], [4.05, 5.96, 21.13], [-5.76, 11.15, 22.48], [-7.99, 10.06, 23.04], [0.05, -0.1, 23.28], [4.0, 5.55, 23.41], [2.09, 4.45, 23.88], [-0.0, 3.5, 6.98], [-2.03, 2.42, 7.51], [-0.0, 0.06, 7.56], [-0.0, 5.59, 7.93], [-2.02, 4.56, 8.68], [-2.02, 1.91, 9.85], [-0.0, 0.81, 10.58], [-0.0, 6.31, 10.79], [-2.02, 4.05, 10.98], [0.0, 2.96, 11.69], [0.0, 0.32, 12.97], [0.0, 6.99, 13.73], [-2.02, 4.73, 13.89], [0.0, 2.48, 14.06], [4.04, 9.15, 14.82], [0.0, 6.51, 16.1], [-2.02, 5.42, 16.85], [0.0, 3.16, 17.02], [4.04, 8.66, 17.18], [-2.02, 7.57, 17.94], [-1.99, 4.9, 19.2], [0.05, 3.81, 19.95], [-1.99, 1.55, 20.12], [-2.0, 7.04, 20.3], [0.06, 5.93, 21.05], [0.07, 3.25, 22.29], [-2.0, 2.24, 22.99], [2.06, 7.76, 23.33], [0.01, 5.45, 23.4], [-1.98, 4.36, 23.91], [3.25, 8.34, 41.95], [3.97, 7.94, 41.1], [4.74, 7.54, 40.18], [-4.62, 14.34, 39.13], [-0.8, 5.32, 38.71], [3.16, 11.3, 38.92], [-0.38, 7.75, 39.44], [-1.78, 4.04, 38.7], [2.15, 10.73, 39.08], [-1.09, 6.72, 39.52], [0.25, 8.75, 39.41], [0.65, 5.24, 37.92], [-5.12, 14.53, 37.52], [1.21, 4.49, 37.12], [4.41, 7.66, 36.94], [1.79, 3.81, 36.35], [3.88, 8.55, 36.33], [-7.45, 10.99, 35.03], [3.0, 9.16, 35.03], [0.3, 8.14, 35.04], [-2.73, 4.25, 35.04], [1.34, 8.75, 35.05], [-0.74, 7.53, 35.04], [3.0, 10.85, 35.04], [-2.42, 5.41, 35.03], [3.84, 8.56, 33.7], [1.8, 3.84, 33.71], [4.33, 8.13, 32.7], [1.33, 4.25, 32.69], [4.83, 7.7, 31.69], [0.85, 4.67, 31.67], [-4.42, 14.87, 30.37], [-0.04, 5.28, 30.37], [-2.73, 4.25, 30.38], [0.3, 8.13, 30.37], [-1.69, 4.86, 30.39], [2.29, 11.41, 30.37], [-0.03, 6.97, 30.37], [0.62, 9.3, 30.36], [0.7, 4.69, 28.96], [4.95, 7.71, 28.97], [1.26, 3.67, 28.62], [4.39, 8.72, 28.6], [1.83, 2.66, 28.27], [3.8, 9.71, 28.23], [-7.78, 9.59, 26.9], [3.59, 10.57, 26.78], [0.98, 9.65, 26.26], [-1.68, 5.5, 26.7], [2.04, 10.25, 26.16], [-0.09, 9.1, 26.22], [-2.14, 4.43, 27.02], [-1.15, 6.56, 26.41], [-8.98, 9.83, 25.68], [-0.09, 2.07, 25.74], [-1.3, 2.09, 25.71], [-1.8, 12.22, 41.95], [-1.08, 11.82, 41.1], [-0.31, 11.42, 40.18], [0.43, 10.46, 39.13], [-5.85, 9.21, 38.71], [-1.89, 15.18, 38.92], [-5.43, 11.64, 39.44], [-6.84, 7.92, 38.7], [-2.9, 14.61, 39.08], [-6.15, 10.61, 39.52], [-4.8, 12.63, 39.41], [-4.4, 9.13, 37.92], [-0.07, 10.65, 37.52], [-3.85, 8.37, 37.12], [-0.64, 11.55, 36.94], [-3.26, 7.7, 36.35], [-1.17, 12.44, 36.33], [-2.39, 7.1, 35.03], [-2.06, 13.05, 35.03], [-4.75, 12.02, 35.04], [-7.78, 8.13, 35.04], [-3.71, 12.63, 35.05], [-5.8, 11.41, 35.04], [-2.05, 14.74, 35.04], [-7.47, 9.3, 35.03], [-1.21, 12.45, 33.7], [-3.25, 7.72, 33.71], [-0.72, 12.01, 32.7], [-3.73, 8.13, 32.69], [-0.23, 11.58, 31.69], [-4.2, 8.55, 31.67], [0.64, 10.99, 30.37], [-5.09, 9.16, 30.37], [-7.78, 8.14, 30.38], [-4.75, 12.01, 30.37], [-6.74, 8.75, 30.39], [-2.76, 15.29, 30.37], [-5.08, 10.85, 30.37], [-4.44, 13.18, 30.36], [-4.26, 8.59, 29.01], [-0.11, 11.52, 28.93], [-3.09, 8.51, 28.67], [-0.99, 11.47, 28.1], [-1.94, 8.4, 28.3], [-1.82, 11.39, 27.23], [-1.52, 8.25, 26.63], [-3.11, 12.08, 26.35], [-5.46, 10.97, 26.75], [-8.25, 6.96, 26.84], [-4.6, 11.72, 27.13], [-6.34, 10.24, 26.31], [-2.78, 13.76, 26.43], [-7.66, 7.94, 27.23], [-2.93, 8.74, 25.78], [-3.69, 7.7, 25.76], [-4.34, 6.71, 25.74]], "largest_force_eV_per_A": 0.038}, "notes_on_the_results": {"warnings": ["The slab of SiC₂N₄ carries a field. The values are less sure for that.", "Alone, the slab of SiC₂N₄ has states deep in its gap, as a face that isn't fully reconstructed does. Its bare levels, the dipole and the work may therefore be far from a real surface's, and so may the line-up where the crystals hardly bond.", "The joined cell has rearranged, moving an atom of N in SiC₂N₄ by 4.8 Å, and another search could end elsewhere.", "Alone, the slab of SiC₂N₄ has rearranged, moving an atom of N by 3.6 Å. Its bare levels are that slab's, and the work is measured against it.", "In the joined cell, through much of the slab of SiC₂N₄, some distances between neighbours have changed by about 0.9 Å beyond any strain, so it may no longer have the structure that is named.", "The joined cell is the search's own, and wasn't started again from the lower bare film, so it may not be the lowest. A lower one would have a higher work, and could have another line-up and dipole.", "The comparison with measurements had each search's own bare slabs and joined cell, so it doesn't test a work that is found this way."], "why_null": "Values of work_of_separation_J_per_m2, valence_offset_eV, conduction_offset_eV, interface_dipole_eV and alignment that aren't known to be sound are left out."}, "run_times": ["structure search with the learned potential PET-MAD and D3 (232 atoms): 781 s on 16 vCPUs (AMD EPYC).", "r²SCAN+rVV10 potentials and edges of a bulk crystal in our DFT code, 2 runs (5 to 14 atoms): 5 s each on 16 vCPUs (AMD EPYC).", "HSE06 band edges of a bulk crystal in our DFT code, 2 runs (5 to 14 atoms): 7 to 8 s each on 16 vCPUs (AMD EPYC).", "r²SCAN+rVV10 relaxation of a slab in our DFT code, 3 runs (112 to 232 atoms): 129 to 2,087 s each on 16 vCPUs (AMD EPYC).", "r²SCAN+rVV10 relaxation of a slab in our DFT code (232 atoms): 3,932 s on 16 vCPUs (AMD EPYC).", "r²SCAN+rVV10 relaxation of a slab in our DFT code (232 atoms): 4,092 s on 16 vCPUs (AMD EPYC).", "r²SCAN+rVV10 single point of a slab in our DFT code (232 atoms): 784 s on 16 vCPUs (AMD EPYC).", "r²SCAN+rVV10 single point of a slab in our DFT code, 2 runs (112 to 120 atoms): 25 to 60 s each on 16 vCPUs (AMD EPYC).", "r²SCAN+rVV10 relaxation of the film that starts from the table's slab in our DFT code (112 atoms): 209 s on 16 vCPUs (Intel Xeon).", "r²SCAN+rVV10 single point of the film that starts from the table's slab in our DFT code (112 atoms): 38 s on 16 vCPUs (Intel Xeon).", "HSE06 band edges of La₂O₂S, at listed points and over the zone, in our DFT code (5 atoms): 16 s on 16 vCPUs (AMD EPYC).", "HSE06 band edges of SiC₂N₄, at listed points and over the zone, in our DFT code (14 atoms): 13 s on 16 vCPUs (AMD EPYC)."]}